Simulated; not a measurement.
{"material": "C2/m SrBi₂O₄(100) on Cmcm Ta₃N₅(001)", "family": "junctions of semiconductors and insulators", "design": {"substrate": "Ta3N5", "film": "SrBi2O4", "fit": 1}, "method": "One abrupt interface between two stoichiometric slabs in vacuum, at 0 K, with the film strained to the substrate. Indices are on the axes of each space group's standard setting. Each crystal was relaxed beforehand in r²SCAN+rVV10 in VASP. The learned potential PET-MAD ranked its faces and endings, and with D3 chose the arrangement, and but for magnetic metals and some other magnets set the film's thinning and inner displacements and each slab's far face, which DFT holds as they are. r²SCAN+rVV10 in our DFT code (PAW, 480 eV, dipole correction) relaxed up to 6 Å on each side of the interface, and the same atoms of each slab alone, for up to three pairs of endings. The values are those of the pair with the highest work of separation less the cost of its two cuts, which is the potential's less what the bare slabs gain in DFT. Band edges are those of the unstrained bulk crystals in HSE06, plus any spin–orbit shift from r²SCAN in VASP, lined up by the atoms' potentials in each slab's middle, and followed to the interface along any field there.", "check_against_measurements": {"summary": "The valence offsets were compared with published measurements on 103 pairs, whatever face was measured, and the conduction offsets on 40, many of them derived from measured gaps. They were 0.91 and 0.93 eV off (root mean square). Half of the valence offsets were within 0.38 eV, but 19 missed by over 1 eV, and the worst by 3.9 eV. Sorted afterwards, those with a face that is said to be made neutral by a partly filled plane, or with a warning of a field, did no better than predicting no change, and those with a gap of over 6 eV were about 1.2 eV off. The work and the dipole are unchecked. About a fifth of the library was added after this comparison: most of its magnets, ordered alloys and semimetals, every crystal of over 24 atoms, and those with Pr, Nd or a noble gas.", "properties": {"valence offset": {"bar": "missed, with a mean error in a change of 0.92 eV, against a bar of 0.35 and 1.76 for predicting no change", "least_change_taken_as_resolved": "0.95 eV"}, "conduction offset": {"bar": "missed, with a mean error in a change of 0.70 eV, against a bar of 0.35 and 1.42 for predicting no change", "least_change_taken_as_resolved": "0.95 eV"}}}, "known_limit": "Our DFT code often warns that a k-mesh, which is shifted off Γ, lacks the crystal's symmetry. For 107 bulk crystals with that warning, the HSE06 gaps were within 0.1 eV of VASP's. Its effect on the slabs is untested.", "warnings": ["Nothing tests how far the two crystals would react in time, or whether this interface could be grown. Other faces, endings or oxygen contents can give very different values."], "caution": "Some of these results are doubtful; see the notes after them.", "substrate": {"formula": "Ta3N5", "space_group": "Cmcm", "lattice_lengths_A": [3.874, 10.24, 10.272], "face": "(001)", "cells_in_the_ending": 1, "outer_planes_before_relaxing": "TaN, N at 0.6 Å, TaN at 2.0 Å", "on_the_relaxed_bare_face": "each element's outermost atom lies at a depth of 0.0 Å for N and 0.2 Å for Ta", "hse06_gap_eV": 2.24, "r2scan_rvv10_gap_without_spin_orbit_coupling_eV": 1.58, "spin_orbit_coupling_included": true, "bare_ionisation_energy_eV": 5.39, "bare_electron_affinity_eV": 3.15}, "film": {"formula": "SrBi2O4", "space_group": "C2/m", "lattice_lengths_A": [19.207, 4.337, 6.036], "face": "(100)", "cells_in_the_ending": 1, "outer_planes_before_relaxing": "BiO₂, Bi at 0.4 Å, O at 1.9 Å, O at 2.5 Å", "on_the_relaxed_bare_face": "each element's outermost atom lies at a depth of 0.0 Å for Bi, 0.3 Å for O and 3.1 Å for Sr", "note": "The lattice lengths are the unstrained crystal's, and the bare levels the strained film's.", "hse06_gap_eV": 3.53, "r2scan_rvv10_gap_without_spin_orbit_coupling_eV": 2.99, "spin_orbit_coupling_included": true, "bare_ionisation_energy_eV": 5.4, "bare_electron_affinity_eV": 1.87}, "fit": "3 cells of SrBi₂O₄(100) on 4 of Ta₃N₅(001), with [011] along [100], in 79.3 Å² and 244 atoms; the film is strained by +4.3% and −3.2% in the plane and −0.2% along its normal", "values": {"valence_offset_eV": -2.1, "conduction_offset_eV": -0.8, "work_of_separation_J_per_m2": 1.15, "shortest_distance_across_A": 1.97, "interface_dipole_eV": -2.09, "alignment": "staggered (type II), with the lower conduction edge in SrBi₂O₄ and the higher valence edge in Ta₃N₅"}, "standard_errors": {}, "definitions": {"valence_offset_eV": "The film's valence edge less the substrate's.", "conduction_offset_eV": "The film's conduction edge less the substrate's.", "work_of_separation_J_per_m2": "The energy to part the interface into two relaxed slabs, with the film still strained.", "shortest_distance_across_A": "The shortest distance between an atom of the substrate and one of the film.", "interface_dipole_eV": "How far joining raises the film's levels against the substrate's, from where a common vacuum level puts them."}, "search": ["the learned potential PET-MAD, with D3's dispersion, relaxed 32 placings, and has a work of separation of 1.26 J/m² for this one", "Ta₃N₅ ends, before relaxing and in one cell of its face, in TaN, N at 0.6 Å, TaN at 2.0 Å", "SrBi₂O₄ ends, before relaxing and in one cell of its face, in BiO₂, Bi at 0.4 Å, O at 1.9 Å, O at 2.5 Å"], "other_endings": [], "bonding": "shortest distance across 1.97 Å (O–Ta, the film's atom first); contacts within 1.17 times their covalent radii and 0.7 Å of both atoms' shortest: O–Ta 5.0 per nm² at 1.97–2.12 Å, Bi–N 2.5 per nm² at 2.20–2.27 Å", "structure": {"cell_A": [[-7.748, 0.0, 0.0], [0.0, -10.24, 0.0], [0.0, 0.0, 56.0]], "symbols": "Ta N N Ta N N N Ta Ta N N Ta N N N Ta Ta N N Ta N N N Ta Ta N N Ta N N N Ta Ta N N Ta N N N Ta Ta N N Ta N N N Ta Ta N N Ta N N N Ta Ta N N Ta N N N Ta Ta N N Ta N N N Ta Ta N N Ta N N N Ta Ta N N Ta N N N Ta Ta N N Ta N N N Ta Ta N N Ta N N N Ta Ta N N Ta N N N Ta Ta N N Ta N N N Ta Ta N N Ta N N N Ta Ta N N Ta N N N Ta Ta N N Ta N N N Ta Ta N N Ta N N N Ta Ta N N Ta N N N Ta Bi O O Bi O O Sr Sr O O Bi O O Bi Bi O O Bi O O Sr Sr O O Bi O O Bi Bi O O Bi O O Sr Sr O O Bi O O Bi Bi O O Bi O O Sr Sr O O Bi O O Bi Bi O O Bi O O Sr Sr O O Bi O O Bi Bi O O Bi O O Sr Sr O O Bi O O Bi", "substrate_atoms": 160, "positions_from_the_learned_potential_A": [[-1.94, -3.66, 6.84], [-3.88, -3.1, 6.58], [-3.88, -0.3, 7.3], [-3.87, -1.88, 8.4], [-1.94, -2.61, 8.51], [-3.87, -0.46, 9.91], [-3.87, -3.13, 10.32], [-1.93, -3.74, 10.51], [-3.87, -1.37, 11.73], [-1.94, -1.96, 11.87], [-1.94, -4.64, 12.33], [-1.94, -3.1, 13.68], [-3.87, -2.43, 13.68], [-1.94, -4.64, 15.02], [-1.94, -1.96, 15.49], [-3.87, -1.37, 15.63], [-1.94, -3.75, 16.86], [-3.87, -3.16, 17.0], [-3.87, -0.48, 17.47], [-3.87, -2.02, 18.81], [-1.94, -2.69, 18.81], [-3.87, -0.48, 20.16], [-3.87, -3.16, 20.62], [-1.94, -3.75, 20.76], [-3.87, -1.37, 22.0], [-1.94, -1.96, 22.14], [-1.94, -4.64, 22.61], [-1.94, -3.1, 23.95], [-3.87, -2.43, 23.95], [-1.94, -4.64, 25.29], [-1.94, -1.96, 25.76], [-3.87, -1.37, 25.9], [-1.96, -3.77, 27.13], [-3.89, -3.17, 27.26], [-3.87, -0.48, 27.72], [-3.9, -2.05, 29.17], [-1.92, -2.71, 29.09], [-3.85, -0.61, 30.45], [-3.92, -3.42, 30.67], [-1.98, -3.83, 30.86], [-0.0, -8.78, 6.84], [-1.94, -8.22, 6.58], [-1.94, -5.42, 7.3], [-1.94, -7.0, 8.4], [-0.0, -7.73, 8.51], [-1.94, -5.58, 9.91], [-1.94, -8.25, 10.32], [-7.75, -8.86, 10.51], [-1.94, -6.49, 11.73], [0.0, -7.08, 11.87], [-7.75, -9.76, 12.33], [-7.75, -8.22, 13.68], [-1.94, -7.55, 13.68], [-7.75, -9.76, 15.02], [0.0, -7.08, 15.49], [-1.94, -6.49, 15.63], [-0.0, -8.87, 16.86], [-1.94, -8.28, 17.0], [-1.94, -5.6, 17.47], [-1.94, -7.14, 18.81], [0.0, -7.81, 18.81], [-1.94, -5.6, 20.16], [-1.94, -8.28, 20.62], [-0.0, -8.87, 20.76], [-1.94, -6.49, 22.0], [0.0, -7.08, 22.14], [-7.75, -9.76, 22.61], [-7.75, -8.22, 23.95], [-1.94, -7.55, 23.95], [-7.75, -9.76, 25.29], [0.0, -7.08, 25.76], [-1.94, -6.49, 25.9], [-7.74, -8.83, 27.12], [-1.93, -8.27, 27.27], [-1.93, -5.59, 27.73], [-1.93, -7.09, 29.21], [-7.73, -7.76, 29.05], [-1.86, -5.61, 30.48], [-1.89, -8.41, 30.84], [-7.7, -8.94, 30.74], [-5.81, -3.66, 6.84], [-0.0, -3.1, 6.58], [-0.0, -0.3, 7.3], [-0.0, -1.88, 8.4], [-5.81, -2.61, 8.51], [-7.75, -0.46, 9.91], [-0.0, -3.13, 10.32], [-5.81, -3.74, 10.51], [0.0, -1.37, 11.73], [-5.81, -1.96, 11.87], [-5.81, -4.64, 12.33], [-5.81, -3.1, 13.68], [0.0, -2.43, 13.68], [-5.81, -4.64, 15.02], [-5.81, -1.96, 15.49], [0.0, -1.37, 15.63], [-5.81, -3.75, 16.86], [0.0, -3.16, 17.0], [-0.0, -0.48, 17.47], [-0.0, -2.02, 18.81], [-5.81, -2.69, 18.81], [-0.0, -0.48, 20.16], [0.0, -3.16, 20.62], [-5.81, -3.75, 20.76], [0.0, -1.37, 22.0], [-5.81, -1.96, 22.14], [-5.81, -4.64, 22.61], [-5.81, -3.1, 23.95], [0.0, -2.43, 23.95], [-5.81, -4.64, 25.29], [-5.81, -1.96, 25.76], [0.0, -1.37, 25.9], [-5.8, -3.77, 27.13], [-0.01, -3.14, 27.26], [-0.01, -0.47, 27.76], [-0.02, -2.0, 29.05], [-5.88, -2.7, 29.1], [-7.74, -0.55, 30.48], [-0.06, -3.13, 31.09], [-5.85, -3.84, 30.88], [-3.88, -8.78, 6.84], [-5.81, -8.22, 6.58], [-5.81, -5.42, 7.3], [-5.81, -7.0, 8.4], [-3.87, -7.73, 8.51], [-5.81, -5.58, 9.91], [-5.81, -8.25, 10.32], [-3.87, -8.86, 10.51], [-5.81, -6.49, 11.73], [-3.87, -7.08, 11.87], [-3.87, -9.76, 12.33], [-3.87, -8.22, 13.68], [-5.81, -7.55, 13.68], [-3.87, -9.76, 15.02], [-3.87, -7.08, 15.49], [-5.81, -6.49, 15.63], [-3.87, -8.87, 16.86], [-5.81, -8.28, 17.0], [-5.81, -5.6, 17.47], [-5.81, -7.14, 18.81], [-3.87, -7.81, 18.81], [-5.81, -5.6, 20.16], [-5.81, -8.28, 20.62], [-3.87, -8.87, 20.76], [-5.81, -6.49, 22.0], [-3.87, -7.08, 22.14], [-3.87, -9.76, 22.61], [-3.87, -8.22, 23.95], [-5.81, -7.55, 23.95], [-3.87, -9.76, 25.29], [-3.87, -7.08, 25.76], [-5.81, -6.49, 25.9], [-3.86, -8.88, 27.13], [-5.8, -8.27, 27.27], [-5.79, -5.59, 27.73], [-5.77, -7.1, 29.2], [-3.83, -7.76, 29.08], [-5.94, -5.64, 30.49], [-5.75, -8.44, 30.74], [-3.85, -9.05, 30.82], [-0.75, -2.53, 49.42], [-7.74, -4.63, 49.12], [-2.47, -3.79, 49.13], [-1.74, -5.91, 49.03], [-0.17, -2.13, 47.52], [-4.34, -2.44, 47.02], [-7.52, -4.48, 46.37], [-6.3, -1.18, 45.87], [-1.74, -3.23, 45.23], [-5.9, -3.53, 44.7], [-1.71, -3.14, 43.22], [-0.99, -5.26, 43.07], [-6.04, -1.02, 43.09], [-0.13, -9.95, 42.79], [-0.08, -4.66, 39.9], [-1.92, -3.35, 39.6], [-1.81, -5.93, 39.63], [-6.25, -1.22, 39.47], [-2.07, -0.84, 37.99], [-6.33, -1.24, 37.42], [-1.69, -3.08, 36.85], [-5.58, -3.39, 36.19], [-0.17, -4.2, 35.36], [-1.42, -0.97, 33.59], [-3.41, -1.75, 33.34], [-2.42, -3.73, 32.89], [-5.58, -3.66, 32.85], [-7.4, -1.38, 32.5], [-3.33, -9.36, 49.42], [-2.58, -1.21, 49.12], [-5.05, -0.38, 49.13], [-4.33, -2.5, 49.03], [-2.76, -8.96, 47.52], [-6.93, -9.26, 47.02], [-2.35, -1.07, 46.37], [-1.14, -8.01, 45.87], [-4.32, -10.06, 45.23], [-0.73, -0.11, 44.7], [-4.29, -9.96, 43.22], [-3.57, -1.85, 43.07], [-0.88, -7.84, 43.09], [-2.71, -6.53, 42.79], [-2.67, -1.24, 39.9], [-4.5, -10.17, 39.6], [-4.39, -2.51, 39.63], [-1.09, -8.05, 39.47], [-4.65, -7.66, 37.99], [-0.89, -7.82, 37.47], [-4.23, -10.18, 36.78], [-0.41, -9.93, 36.44], [-3.63, -2.08, 35.38], [-2.6, -8.98, 35.51], [-5.9, -8.12, 33.79], [-3.87, -9.14, 32.77], [-7.44, -9.15, 32.7], [-1.91, -8.45, 33.64], [-5.92, -5.94, 49.42], [-5.16, -8.04, 49.12], [-7.63, -7.2, 49.13], [-6.91, -9.33, 49.03], [-5.34, -5.55, 47.52], [-1.76, -5.85, 47.02], [-4.93, -7.9, 46.37], [-3.72, -4.59, 45.87], [-6.9, -6.65, 45.23], [-3.32, -6.94, 44.7], [-6.88, -6.55, 43.22], [-6.16, -8.68, 43.07], [-3.46, -4.43, 43.09], [-5.3, -3.12, 42.79], [-5.25, -8.07, 39.9], [-7.08, -6.76, 39.6], [-6.97, -9.34, 39.63], [-3.67, -4.64, 39.47], [-7.23, -4.25, 37.99], [-3.59, -4.5, 37.45], [-6.7, -6.44, 36.88], [-2.96, -6.72, 36.51], [-6.03, -9.41, 35.34], [-4.96, -5.67, 35.07], [-0.39, -5.25, 33.66], [-7.64, -7.13, 34.67], [-2.29, -6.19, 34.16], [-4.11, -5.4, 33.16]], "relaxed_positions_A": [[-1.94, -3.66, 6.84], [-3.88, -3.1, 6.58], [-3.88, -0.3, 7.3], [-3.87, -1.88, 8.4], [-1.94, -2.61, 8.51], [-3.87, -0.46, 9.91], [-3.87, -3.13, 10.32], [-1.93, -3.74, 10.51], [-3.87, -1.37, 11.73], [-1.94, -1.96, 11.87], [-1.94, -4.64, 12.33], [-1.94, -3.1, 13.68], [-3.87, -2.43, 13.68], [-1.94, -4.64, 15.02], [-1.94, -1.96, 15.49], [-3.87, -1.37, 15.63], [-1.94, -3.75, 16.86], [-3.87, -3.16, 17.0], [-3.87, -0.48, 17.47], [-3.87, -2.02, 18.81], [-1.94, -2.69, 18.81], [-3.87, -0.48, 20.16], [-3.87, -3.16, 20.62], [-1.94, -3.75, 20.76], [-3.87, -1.37, 22.0], [-1.94, -1.96, 22.14], [-1.94, -4.64, 22.61], [-1.94, -3.1, 23.95], [-3.87, -2.43, 23.95], [-1.94, -4.64, 25.29], [-1.94, -1.96, 25.76], [-3.87, -1.37, 25.9], [-1.96, -3.76, 27.11], [-3.88, -3.17, 27.28], [-3.88, -0.48, 27.72], [-3.91, -2.01, 29.15], [-1.92, -2.7, 29.09], [-3.88, -0.59, 30.46], [-3.91, -3.38, 30.69], [-1.99, -3.8, 30.84], [-0.0, -8.78, 6.84], [-1.94, -8.22, 6.58], [-1.94, -5.42, 7.3], [-1.94, -7.0, 8.4], [-0.0, -7.73, 8.51], [-1.94, -5.58, 9.91], [-1.94, -8.25, 10.32], [-7.75, -8.86, 10.51], [-1.94, -6.49, 11.73], [0.0, -7.08, 11.87], [-7.75, -9.76, 12.33], [-7.75, -8.22, 13.68], [-1.94, -7.55, 13.68], [-7.75, -9.76, 15.02], [0.0, -7.08, 15.49], [-1.94, -6.49, 15.63], [0.0, -8.87, 16.86], [-1.94, -8.28, 17.0], [-1.94, -5.6, 17.47], [-1.94, -7.14, 18.81], [0.0, -7.81, 18.81], [-1.94, -5.6, 20.16], [-1.94, -8.28, 20.62], [0.0, -8.87, 20.76], [-1.94, -6.49, 22.0], [0.0, -7.08, 22.14], [-7.75, -9.76, 22.61], [-7.75, -8.22, 23.95], [-1.94, -7.55, 23.95], [-7.75, -9.76, 25.29], [0.0, -7.08, 25.76], [-1.94, -6.49, 25.9], [-7.74, -8.82, 27.1], [-1.93, -8.27, 27.28], [-1.93, -5.59, 27.73], [-1.94, -7.06, 29.19], [-7.73, -7.76, 29.05], [-1.89, -5.6, 30.5], [-1.9, -8.39, 30.87], [-7.72, -8.92, 30.74], [-5.81, -3.66, 6.84], [-0.0, -3.1, 6.58], [-0.0, -0.3, 7.3], [-0.0, -1.88, 8.4], [-5.81, -2.61, 8.51], [-7.75, -0.46, 9.91], [-0.0, -3.13, 10.32], [-5.81, -3.74, 10.51], [0.0, -1.37, 11.73], [-5.81, -1.96, 11.87], [-5.81, -4.64, 12.33], [-5.81, -3.1, 13.68], [0.0, -2.43, 13.68], [-5.81, -4.64, 15.02], [-5.81, -1.96, 15.49], [0.0, -1.37, 15.63], [-5.81, -3.75, 16.86], [0.0, -3.16, 17.0], [0.0, -0.48, 17.47], [0.0, -2.02, 18.81], [-5.81, -2.69, 18.81], [0.0, -0.48, 20.16], [0.0, -3.16, 20.62], [-5.81, -3.75, 20.76], [0.0, -1.37, 22.0], [-5.81, -1.96, 22.14], [-5.81, -4.64, 22.61], [-5.81, -3.1, 23.95], [0.0, -2.43, 23.95], [-5.81, -4.64, 25.29], [-5.81, -1.96, 25.76], [0.0, -1.37, 25.9], [-5.81, -3.76, 27.11], [-0.01, -3.14, 27.26], [-0.02, -0.46, 27.77], [-0.03, -1.96, 29.03], [-5.89, -2.69, 29.1], [-7.74, -0.55, 30.51], [-0.05, -3.14, 31.15], [-5.84, -3.81, 30.87], [-3.88, -8.78, 6.84], [-5.81, -8.22, 6.58], [-5.81, -5.42, 7.3], [-5.81, -7.0, 8.4], [-3.87, -7.73, 8.51], [-5.81, -5.58, 9.91], [-5.81, -8.25, 10.32], [-3.87, -8.86, 10.51], [-5.81, -6.49, 11.73], [-3.87, -7.08, 11.87], [-3.87, -9.76, 12.33], [-3.87, -8.22, 13.68], [-5.81, -7.55, 13.68], [-3.87, -9.76, 15.02], [-3.87, -7.08, 15.49], [-5.81, -6.49, 15.63], [-3.87, -8.87, 16.86], [-5.81, -8.28, 17.0], [-5.81, -5.6, 17.47], [-5.81, -7.14, 18.81], [-3.87, -7.81, 18.81], [-5.81, -5.6, 20.16], [-5.81, -8.28, 20.62], [-3.87, -8.87, 20.76], [-5.81, -6.49, 22.0], [-3.87, -7.08, 22.14], [-3.87, -9.76, 22.61], [-3.87, -8.22, 23.95], [-5.81, -7.55, 23.95], [-3.87, -9.76, 25.29], [-3.87, -7.08, 25.76], [-5.81, -6.49, 25.9], [-3.87, -8.86, 27.13], [-5.8, -8.27, 27.28], [-5.81, -5.59, 27.73], [-5.77, -7.07, 29.18], [-3.84, -7.76, 29.07], [-5.89, -5.61, 30.52], [-5.77, -8.38, 30.78], [-3.87, -9.02, 30.82], [-0.71, -2.56, 49.38], [-7.7, -4.66, 49.08], [-2.42, -3.82, 49.09], [-1.7, -5.94, 48.99], [-0.13, -2.16, 47.47], [-4.3, -2.47, 46.98], [-7.48, -4.51, 46.33], [-6.26, -1.21, 45.82], [-1.7, -3.26, 45.19], [-5.86, -3.56, 44.65], [-1.67, -3.17, 43.18], [-0.95, -5.29, 43.02], [-6.0, -1.05, 43.04], [-0.09, -9.98, 42.74], [-0.04, -4.69, 39.86], [-1.88, -3.38, 39.56], [-1.77, -5.96, 39.58], [-6.21, -1.25, 39.42], [-2.03, -0.87, 37.94], [-6.3, -1.25, 37.39], [-1.71, -3.08, 36.77], [-5.58, -3.42, 36.07], [-0.14, -4.12, 35.3], [-1.37, -1.0, 33.67], [-3.37, -1.71, 33.33], [-2.41, -3.7, 32.91], [-5.54, -3.63, 32.88], [-7.36, -1.37, 32.51], [-3.29, -9.39, 49.38], [-2.54, -1.24, 49.08], [-5.01, -0.41, 49.09], [-4.29, -2.53, 48.99], [-2.71, -8.99, 47.47], [-6.88, -9.29, 46.98], [-2.31, -1.1, 46.33], [-1.1, -8.04, 45.82], [-4.28, -10.09, 45.19], [-0.69, -0.14, 44.65], [-4.25, -9.99, 43.18], [-3.53, -1.88, 43.02], [-0.84, -7.87, 43.04], [-2.67, -6.56, 42.74], [-2.63, -1.27, 39.86], [-4.46, -10.2, 39.56], [-4.35, -2.54, 39.58], [-1.05, -8.08, 39.42], [-4.61, -7.69, 37.94], [-0.86, -7.87, 37.45], [-4.21, -10.17, 36.72], [-0.41, -9.97, 36.29], [-3.63, -2.06, 35.37], [-2.55, -8.97, 35.47], [-5.91, -8.05, 33.74], [-3.88, -9.12, 32.79], [-7.48, -9.14, 32.72], [-1.91, -8.38, 33.58], [-5.88, -5.97, 49.38], [-5.12, -8.07, 49.08], [-7.59, -7.23, 49.09], [-6.87, -9.36, 48.99], [-5.3, -5.58, 47.47], [-1.72, -5.88, 46.98], [-4.89, -7.93, 46.33], [-3.68, -4.62, 45.82], [-6.86, -6.68, 45.19], [-3.28, -6.97, 44.65], [-6.84, -6.58, 43.18], [-6.12, -8.71, 43.02], [-3.42, -4.46, 43.04], [-5.26, -3.15, 42.74], [-5.21, -8.1, 39.86], [-7.04, -6.79, 39.56], [-6.93, -9.37, 39.58], [-3.63, -4.67, 39.42], [-7.19, -4.28, 37.94], [-3.58, -4.53, 37.41], [-6.64, -6.52, 36.81], [-2.91, -6.72, 36.43], [-6.01, -9.22, 35.4], [-4.95, -5.69, 35.03], [-0.39, -5.2, 33.6], [-7.66, -7.07, 34.64], [-2.3, -6.13, 34.13], [-4.11, -5.35, 33.09]], "largest_force_eV_per_A": 0.038}, "notes_on_the_results": {"warnings": ["The joined cell has rearranged, moving an atom of O in SrBi₂O₄ by 2.4 Å, and another search could end elsewhere.", "The crystals have begun to react or mix, and the values include that. These atoms have lost at least half of their shortest bonds to their own crystal, and are bonded to the other: 1 O of SrBi₂O₄ (from Bi to Ta) and 1 Bi of SrBi₂O₄ (from O to N)."]}, "run_times": ["structure search with the learned potential PET-MAD and D3 (244 atoms): 686 s on 16 vCPUs (AMD EPYC).", "r²SCAN+rVV10 potentials and edges of a bulk crystal in our DFT code, 2 runs (14 to 16 atoms): 6 to 9 s each on 16 vCPUs (AMD EPYC).", "HSE06 band edges of a bulk crystal in our DFT code, 2 runs (14 to 16 atoms): 13 s each on 16 vCPUs (AMD EPYC).", "r²SCAN+rVV10 relaxation of a slab in our DFT code, 3 runs (84 to 244 atoms): 68 to 696 s each on 16 vCPUs (AMD EPYC, Intel Xeon).", "r²SCAN+rVV10 single point of a slab in our DFT code, 3 runs (84 to 244 atoms): 26 to 448 s each on 16 vCPUs (AMD EPYC, Intel Xeon)."]}